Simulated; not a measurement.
{"formula": "GdYO3", "space_group": "Pnma", "property": "lattice thermal conductivity", "of": {"temperature_K": 300}, "method": {"name": "harmonic phonons by finite displacements in r²SCAN", "program": "Our DFT code for the forces and phonopy 4.13 for the interpolation, with our own scripts for the force constants and sums", "known_error": "In our tests of r²SCAN, 11 of 136 crystals with a measured structure had an imaginary mode, and in 7 crystals whose lowest mode was at 20i to 73i cm⁻¹, VASP's lay within 9 cm⁻¹ of it."}, "notes": ["The remaining notes are on the crystal's structure and ground state.", "The gap in r²SCAN is typically 20 to 30% too narrow, by our tests.", "r²SCAN can choose the wrong magnetic order, or give one to a crystal that really has none."], "caution": "Some of these results are doubtful; see the notes after them.", "structure": {"cell": {"a": 5.936, "b": 8.649, "c": 5.686}, "sites": [["Y", "4c", 0.0511, 0.25, 0.4764], ["Gd", "4a", 0, 0, 0], ["O", "4c", 0.4067, 0.25, 0.6604], ["O", "8d", 0.1904, 0.588, 0.6875]], "relaxed_in": "r²SCAN", "starting_structure": "a guess, made by putting other elements into a known structure and scaling its cell"}, "values": {"conductivity_W_per_m_K": null}, "ground_state": {"method": "r²SCAN", "program": "our DFT code", "energy_above_hull_meV_per_atom": 132, "magnetic_order": "antiferromagnetic"}, "notes_on_the_results": {"notes": ["No conductivity was calculated, since the Boltzmann equation needs every phonon to be real.", "There are imaginary modes at 5 of the 8 wavevectors that were calculated. The lowest calculated mode is 111i cm⁻¹ at Γ. It has 84% of its kinetic energy on O and 10% on Y. O moves furthest. So the crystal would distort at 0 K, unless zero-point motion prevents it. Heat can make such a structure stable, which harmonic phonons can't show.", "The remaining notes are on the crystal's structure and ground state.", "Another structure of this formula, one built by analogy with a form of GdErO₃, in space group C2, lies 128 meV per atom below the crystal."]}, "run_times": {"this_property": ["Our DFT code, r²SCAN single point (20 atoms, 32 k-points, spin-polarised): 46 s on 4 vCPUs (AMD EPYC).", "Our DFT code, r²SCAN single point, 80 runs (spin-polarised): from 15 s (20 atoms, 32 k-points) to 48 s (40 atoms, 16 k-points) on 16 vCPUs (AMD EPYC), summing to 43 min.", "Our DFT code, PBEsol single point (20 atoms, 36 k-points, spin-polarised): 20 s on 4 vCPUs (AMD EPYC).", "Our DFT code, PBEsol single point (20 atoms, 150 k-points, spin-polarised): 15 s on 16 vCPUs (AMD EPYC).", "Our DFT code, PBEsol relaxation (20 atoms, 36 k-points, spin-polarised, 7 steps): 12 s on 16 vCPUs (AMD EPYC).", "Our DFT code, PBEsol single point with band energies, 2 runs (20 atoms, 150 k-points, spin-polarised): 20 s (bands at 40 k-points) and 34 s (bands at 97 k-points) on 16 vCPUs (AMD EPYC).", "Our DFT code, PBEsol DFPT permittivity and Born charges with their ground state (20 atoms, 36 k-points, 144-point k-mesh for the field's response in a reduced basis, spin-polarised): 3.4 min on 16 vCPUs (AMD EPYC).", "phonopy, phonon spectrum and thermal properties from given force constants (20 atoms): 7 s on 4 vCPUs (Intel Xeon).", "phonopy, phonon density of states from given force constants (20 atoms): 2 s on 4 vCPUs (Intel Xeon).", "Together these used 13 vCPU-hours."]}}